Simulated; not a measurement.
{"series": "Pairs of Zn on a site of Ga with a defect on a site of Ga in β-Ga2O3, at the charge -2", "what_changes": "the partner", "about": "These values are gathered from the members' own records, and the series may have further members that aren't given here. A pair of members is compared in the methods that have both. The methods disagree on it if two put it in opposite orders, each by more than any stated margin, and it's otherwise too close to tell if one is within that margin. Signs are counted likewise. A percentage is null where the mean size is within the margin. Agreement between methods doesn't show that they're right.", "quantities": [{"quantity": "the relaxation volume with the Fermi level tied to the valence band's edge, in Å³", "methods_and_checks": ["Plane-wave PAW DFT, from supercells' stresses, with each method on its own lattice. Against measurements, and as a share of their mean size, HSE06 missed the volumes of 12 dopants in Si, Ge, GaAs and diamond by 20% on average, the pressure shifts of 16 levels in Si, Ge, GaAs and InP by 19%, and the traceless dipoles of 6 defects in Si and diamond by 26%, with every clear sign right. Most of those levels' shifts are largely the band's own. No other host was checked, and so no oxide or nitride."], "members": [{"member": "Be on a site of Ga", "note": "In the search this pair lay above its separated parts at every Fermi level, so it isn't bound, and would last only while they can't move.", "HSE06": -2.2, "DD-r²SCAN": -2.3, "r²SCAN": -2.3}, {"member": "Ca on a site of Ga", "note": "In the search this pair lay above its separated parts at every Fermi level, so it isn't bound, and would last only while they can't move.", "HSE06": 16.5, "DD-r²SCAN": 15.9, "r²SCAN": 16.2}, {"member": "Li on a site of Ga", "note": "In the search this pair lay above its separated parts at every Fermi level, so it isn't bound, and would last only while they can't move.", "HSE06": 6.7, "DD-r²SCAN": 6.1, "r²SCAN": 5.8}, {"member": "Mg on a site of Ga", "note": "In the search this pair lay above its separated parts at every Fermi level, so it isn't bound, and would last only while they can't move.", "HSE06": 6.8, "DD-r²SCAN": 6.4, "r²SCAN": 6.6}, {"member": "Zn on a site of Ga", "note": "In the search this pair lay above its separated parts at every Fermi level, so it isn't bound, and would last only while they can't move.", "HSE06": 6.5, "DD-r²SCAN": 6.0, "r²SCAN": 6.1}], "agreement": {"margin": 0.7, "all methods": {"on_each_member's_sign": {"agree": 5, "disagree": 0}, "on_each_pair's_order": {"agree": 7, "disagree": 0, "too_close_to_tell": 3}}, "DD-r²SCAN against HSE06": {"on_each_member's_sign": {"agree": 5, "disagree": 0}, "on_each_pair's_order": {"agree": 7, "disagree": 0, "too_close_to_tell": 3}, "mean_difference": -0.44, "mean_absolute_difference_as_percent_of_the_mean_size": 5.7, "mean_absolute_difference_in_changes_between_members_as_percent_of_their_mean_size": 3.2}, "r²SCAN against HSE06": {"on_each_member's_sign": {"agree": 5, "disagree": 0}, "on_each_pair's_order": {"agree": 7, "disagree": 0, "too_close_to_tell": 3}, "mean_difference": -0.38, "mean_absolute_difference_as_percent_of_the_mean_size": 4.9, "mean_absolute_difference_in_changes_between_members_as_percent_of_their_mean_size": 4.8}}}]}